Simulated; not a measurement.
{"material": "F-43m SiC(110) on I-43d Bi₄Si₃O₁₂(110)", "family": "junctions of semiconductors and insulators", "design": {"substrate": "Bi4Si3O12", "film": "SiC", "fit": 1}, "method": "One abrupt interface between two stoichiometric slabs in vacuum, at 0 K, with the film strained to the substrate. Indices are on the axes of each space group's standard setting. Each crystal was relaxed beforehand in r²SCAN+rVV10 in VASP. The learned potential PET-MAD ranked its faces and endings, and with D3 chose the arrangement, and but for magnetic metals and some other magnets set the film's thinning and inner displacements and each slab's far face, which DFT holds as they are. r²SCAN+rVV10 in our DFT code (PAW, 480 eV, dipole correction) relaxed up to 6 Å on each side of the interface, and the same atoms of each slab alone, for up to three pairs of endings. The values are those of the pair with the highest work of separation less the cost of its two cuts, which is the potential's less what the bare slabs gain in DFT. Band edges are those of the unstrained bulk crystals in HSE06, plus any spin–orbit shift, lined up by the atoms' potentials in each slab's middle, and followed to the interface along any field there. The spin–orbit shifts of Bi₄Si₃O₁₂ are HSE06's own, on that build. They're how far the whole zone's edges move, against the mean potential, when the coupling is turned on.", "check_against_measurements": {"summary": "The valence offsets were compared with published measurements on 103 pairs, whatever face was measured, and the conduction offsets on 40, many of them derived from measured gaps. They were 0.91 and 0.93 eV off (root mean square). Half of the valence offsets were within 0.38 eV, but 19 missed by over 1 eV, and the worst by 3.9 eV. Sorted afterwards, those with a face that is said to be made neutral by a partly filled plane, or with a warning of a field, did no better than predicting no change, and those with a gap of over 6 eV were about 1.2 eV off. The work and the dipole are unchecked. About a fifth of the library was added after this comparison: most of its magnets, ordered alloys and semimetals, every crystal of over 24 atoms, and those with Pr, Nd or a noble gas.", "properties": {"valence offset": {"bar": "missed, with a mean error in a change of 0.92 eV, against a bar of 0.35 and 1.76 for predicting no change", "least_change_taken_as_resolved": "0.95 eV"}, "conduction offset": {"bar": "missed, with a mean error in a change of 0.70 eV, against a bar of 0.35 and 1.42 for predicting no change", "least_change_taken_as_resolved": "0.95 eV"}}}, "known_limit": "Our DFT code often warns that a k-mesh, which is shifted off Γ, lacks the crystal's symmetry. For 107 bulk crystals with that warning, the HSE06 gaps were within 0.1 eV of VASP's. Its effect on the slabs is untested.", "warnings": ["Only those faces of Bi₄Si₃O₁₂ that have small cells were tried, so it may have one of lower energy.", "Nothing tests how far the two crystals would react in time, or whether this interface could be grown. Other faces, endings or oxygen contents can give very different values."], "caution": "Some of these results are doubtful; see the notes after them.", "substrate": {"formula": "Bi4Si3O12", "space_group": "I-43d", "lattice_lengths_A": [10.239, 10.239, 10.239], "face": "(110)", "cells_in_the_ending": 1, "outer_planes_before_relaxing": "O, Bi at 0.6 Å, O at 1.1 Å, BiSiO₂ at 1.7 Å (the cut goes through a plane of Bi₂, and leaves it partly filled, with Bi)", "on_the_relaxed_bare_face": "each element's outermost atom lies at a depth of 0.0 Å for O, 0.7 Å for Bi and 1.3 Å for Si", "hse06_gap_eV": 4.69, "r2scan_rvv10_gap_without_spin_orbit_coupling_eV": 4.54, "spin_orbit_coupling_included": true, "bare_ionisation_energy_eV": 7.23, "bare_electron_affinity_eV": 2.54}, "film": {"formula": "SiC", "space_group": "F-43m", "lattice_lengths_A": [4.35, 4.35, 4.35], "face": "(110)", "cells_in_the_ending": 1, "outer_planes_before_relaxing": "SiC, SiC at 1.5 Å", "on_the_relaxed_bare_face": "each element's outermost atom lies at a depth of 0.0 Å for C and 0.3 Å for Si", "note": "The lattice lengths are the unstrained crystal's, and the bare levels the strained film's.", "hse06_gap_eV": 2.22, "r2scan_rvv10_gap_without_spin_orbit_coupling_eV": 1.68, "spin_orbit_coupling_included": false, "bare_ionisation_energy_eV": 6.43, "bare_electron_affinity_eV": 4.21}, "fit": "6 cells of SiC(110) on 1 of Bi₄Si₃O₁₂(110), with [1-10] along [1-1-1], in 74.1 Å² and 239 atoms; the film is strained by −3.9% and −3.9% in the plane and +1.5% along its normal", "values": {"valence_offset_eV": 1.74, "conduction_offset_eV": -0.73, "work_of_separation_J_per_m2": 1.95, "shortest_distance_across_A": 1.65, "interface_dipole_eV": 0.95, "alignment": "straddling (type I), with the lower conduction edge in SiC and the higher valence edge in SiC"}, "standard_errors": {}, "definitions": {"valence_offset_eV": "The film's valence edge less the substrate's.", "conduction_offset_eV": "The film's conduction edge less the substrate's.", "work_of_separation_J_per_m2": "The energy to part the interface into two relaxed slabs, with the film still strained.", "shortest_distance_across_A": "The shortest distance between an atom of the substrate and one of the film.", "interface_dipole_eV": "How far joining raises the film's levels against the substrate's, from where a common vacuum level puts them."}, "search": ["the learned potential PET-MAD, with D3's dispersion, relaxed 32 placings, and has a work of separation of 2.03 J/m² for this one", "Bi₄Si₃O₁₂ ends, before relaxing and in one cell of its face, in O, Bi at 0.6 Å, O at 1.1 Å, BiSiO₂ at 1.7 Å (the cut goes through a plane of Bi₂, and leaves it partly filled, with Bi)", "SiC ends, before relaxing and in one cell of its face, in SiC, SiC at 1.5 Å"], "other_endings": [], "bonding": "shortest distance across 1.65 Å (Si–O, the film's atom first); contacts within 1.17 times their covalent radii and 0.7 Å of both atoms' shortest: Si–O 5.4 per nm² at 1.65–1.69 Å, C–Bi 4.0 per nm² at 2.29–2.42 Å, Si–Bi 2.7 per nm² at 2.70–2.85 Å", "structure": {"cell_A": [[8.867, 0.0, 0.0], [-2.956, 8.36, 0.0], [0.0, 0.0, 50.4]], "symbols": "O Bi O Si O O Bi O O Si O O Bi O O Si O O Bi Bi O O Si O O Bi O O Si O O Bi O O Si O O Bi Bi O O Si O O Bi O O Si O O Bi O O Si O O Bi Bi O O Si O O Bi O O Si O O Bi O O Si O O Bi Bi O O Si O O Bi O O Si O O Bi O O Si O Bi O Si C Si C Si C Si C Si C Si C Si C Si C Si C Si C Si C Si C Si C Si C Si C Si C Si C Si C Si C Si C Si C Si C Si C Si C Si C Si C Si C Si C Si C Si C Si C Si C Si C Si C Si C Si C Si C Si C Si C Si C Si C Si C Si C Si C Si C Si C Si C Si C Si C Si C Si C Si C Si C Si C Si C Si C Si C Si C Si C Si C Si C Si C Si C Si C Si C Si C Si C Si C Si C Si C Si C Si C", "substrate_atoms": 95, "positions_from_the_learned_potential_A": [[-1.24, 4.66, 6.64], [5.41, 4.82, 7.36], [4.1, 3.22, 7.6], [-0.74, 3.81, 7.92], [-0.19, 2.3, 7.79], [6.65, 3.7, 8.68], [0.67, 7.05, 8.26], [4.18, 0.7, 8.51], [4.49, 8.1, 8.76], [3.81, 2.23, 8.86], [0.28, 4.7, 8.87], [2.23, 2.37, 9.3], [0.36, 1.0, 9.31], [4.86, 5.55, 9.44], [2.39, 6.4, 9.29], [3.93, 6.91, 9.66], [-0.51, 7.37, 9.98], [4.6, 2.64, 10.25], [6.09, 4.13, 10.83], [1.61, 4.24, 10.55], [0.07, 2.56, 11.05], [3.82, 7.35, 11.23], [-0.73, 6.8, 11.5], [6.55, 6.5, 11.7], [0.09, 5.42, 11.74], [4.89, 0.67, 11.76], [6.56, 2.07, 12.04], [4.52, 4.6, 12.29], [-0.73, 2.07, 12.43], [-0.2, 7.9, 12.58], [-0.2, 0.61, 12.84], [4.91, 6.95, 13.05], [2.12, 4.02, 13.09], [3.86, 2.05, 13.12], [3.69, 3.66, 13.32], [2.76, 8.21, 13.64], [-0.57, 3.07, 13.71], [0.48, 4.92, 14.23], [1.96, 0.74, 14.23], [-2.05, 7.25, 14.74], [4.24, 4.03, 14.81], [2.22, 7.84, 15.13], [2.38, 6.23, 15.33], [0.64, 8.2, 15.36], [6.39, 2.77, 15.4], [-1.68, 4.79, 15.61], [1.28, 3.72, 15.87], [-2.22, 6.27, 16.04], [6.04, 0.36, 16.2], [5.08, 6.29, 16.46], [3.43, 4.86, 16.67], [1.6, 1.25, 16.71], [8.03, 2.23, 16.74], [0.74, 2.61, 16.94], [5.34, 3.25, 17.26], [-1.35, 6.75, 17.33], [3.0, 0.0, 17.85], [7.43, 0.0, 17.85], [3.08, 6.75, 18.36], [0.91, 3.25, 18.43], [5.17, 2.61, 18.75], [3.6, 2.23, 18.95], [6.04, 1.25, 18.98], [-1.0, 4.86, 19.02], [0.64, 6.29, 19.23], [1.62, 0.41, 19.52], [2.2, 6.35, 19.68], [5.69, 3.64, 19.88], [2.7, 4.91, 20.24], [1.95, 2.83, 20.27], [5.29, 8.31, 20.75], [-2.13, 6.24, 20.18], [-2.03, 7.79, 20.62], [-0.27, 3.82, 20.78], [2.31, 7.53, 20.84], [6.6, 1.02, 21.43], [4.85, 4.92, 21.69], [3.87, 3.15, 22.53], [-1.22, 7.91, 22.04], [-0.61, 4.06, 22.37], [-0.23, 2.62, 23.04], [6.7, 4.33, 22.68], [0.81, 7.39, 22.66], [3.11, 1.08, 23.77], [6.54, 0.05, 23.29], [3.58, 2.62, 24.04], [0.33, 5.29, 22.9], [2.14, 3.06, 24.89], [0.85, 1.15, 24.18], [3.63, 5.74, 23.37], [2.19, 7.17, 25.08], [3.62, 7.07, 24.22], [4.79, 2.96, 25.05], [-1.24, 5.84, 24.99], [4.97, 7.19, 25.17], [3.45, 1.92, 43.49], [4.93, 2.79, 43.76], [4.93, 3.79, 42.2], [3.45, 0.67, 42.15], [3.46, 1.71, 40.57], [4.93, 2.78, 40.6], [4.93, 3.79, 39.04], [3.46, 0.69, 39.03], [3.46, 1.71, 37.48], [4.93, 2.78, 37.48], [4.93, 3.8, 35.92], [3.46, 0.69, 35.92], [3.46, 1.71, 34.35], [4.93, 2.78, 34.35], [4.93, 3.8, 32.79], [3.46, 0.69, 32.79], [3.46, 1.71, 31.22], [4.93, 2.79, 31.23], [4.92, 3.79, 29.65], [3.45, 0.71, 29.67], [3.45, 1.73, 28.04], [4.94, 2.8, 28.09], [4.86, 3.83, 26.46], [3.47, 0.63, 26.62], [0.5, 6.1, 43.49], [1.98, 6.96, 43.76], [1.98, 7.97, 42.2], [0.5, 4.85, 42.15], [0.5, 5.89, 40.57], [1.98, 6.96, 40.6], [1.98, 7.97, 39.04], [0.5, 4.87, 39.03], [0.5, 5.89, 37.48], [1.98, 6.96, 37.48], [1.98, 7.98, 35.92], [0.5, 4.87, 35.92], [0.5, 5.89, 34.35], [1.98, 6.96, 34.35], [1.98, 7.98, 32.79], [0.5, 4.87, 32.79], [0.51, 5.89, 31.23], [1.98, 6.97, 31.23], [1.96, 7.97, 29.64], [0.5, 4.88, 29.67], [0.51, 5.89, 28.08], [1.98, 6.97, 28.06], [2.04, 8.11, 26.47], [0.38, 4.8, 26.46], [0.5, 1.92, 43.49], [1.98, 2.79, 43.76], [1.98, 3.79, 42.2], [0.5, 0.67, 42.15], [0.5, 1.71, 40.57], [1.98, 2.78, 40.6], [1.98, 3.79, 39.04], [0.5, 0.69, 39.03], [0.5, 1.71, 37.48], [1.98, 2.78, 37.48], [1.98, 3.8, 35.92], [0.5, 0.69, 35.92], [0.5, 1.71, 34.35], [1.98, 2.78, 34.35], [1.98, 3.8, 32.79], [0.5, 0.69, 32.79], [0.51, 1.7, 31.23], [1.98, 2.79, 31.22], [1.99, 3.81, 29.62], [0.51, 0.68, 29.68], [0.55, 1.7, 28.11], [1.97, 2.83, 28.03], [2.01, 3.92, 26.37], [0.53, 0.72, 26.56], [6.41, 6.1, 43.49], [-0.98, 6.96, 43.76], [-0.98, 7.97, 42.2], [6.41, 4.85, 42.15], [6.41, 5.89, 40.57], [-0.98, 6.96, 40.6], [-0.98, 7.97, 39.04], [6.41, 4.87, 39.03], [6.41, 5.89, 37.48], [-0.98, 6.96, 37.48], [-0.98, 7.98, 35.92], [6.41, 4.87, 35.92], [6.41, 5.89, 34.35], [-0.98, 6.96, 34.35], [-0.98, 7.98, 32.79], [6.41, 4.87, 32.79], [6.41, 5.89, 31.24], [-0.98, 6.95, 31.25], [-0.96, 7.98, 29.7], [6.41, 4.86, 29.7], [6.39, 5.87, 28.15], [-0.99, 6.92, 28.17], [-0.95, 8.04, 26.69], [6.43, 4.77, 26.61], [6.41, 1.92, 43.49], [-0.98, 2.79, 43.76], [-0.98, 3.79, 42.2], [6.41, 0.67, 42.15], [6.41, 1.71, 40.57], [-0.98, 2.78, 40.6], [-0.98, 3.79, 39.04], [6.41, 0.69, 39.03], [6.41, 1.71, 37.48], [-0.98, 2.78, 37.48], [-0.98, 3.8, 35.92], [6.41, 0.69, 35.92], [6.41, 1.71, 34.35], [-0.98, 2.78, 34.35], [-0.98, 3.8, 32.79], [6.41, 0.69, 32.79], [6.4, 1.7, 31.24], [-0.98, 2.77, 31.27], [-0.97, 3.8, 29.76], [6.4, 0.68, 29.71], [6.38, 1.68, 28.12], [7.9, 2.69, 28.28], [-1.0, 3.81, 26.94], [6.46, 0.73, 26.64], [3.45, 6.1, 43.49], [4.93, 6.96, 43.76], [4.93, 7.97, 42.2], [3.45, 4.85, 42.15], [3.46, 5.89, 40.57], [4.93, 6.96, 40.6], [4.93, 7.97, 39.04], [3.46, 4.87, 39.03], [3.46, 5.89, 37.48], [4.93, 6.96, 37.48], [4.93, 7.98, 35.92], [3.46, 4.87, 35.92], [3.46, 5.89, 34.35], [4.93, 6.96, 34.35], [4.93, 7.98, 32.79], [3.46, 4.87, 32.79], [3.45, 5.89, 31.22], [4.93, 6.96, 31.24], [4.93, 7.98, 29.67], [3.46, 4.89, 29.67], [3.45, 5.89, 28.05], [4.95, 6.96, 28.11], [4.93, 8.09, 26.58], [3.45, 4.88, 26.59]], "relaxed_positions_A": [[-1.24, 4.66, 6.64], [5.41, 4.82, 7.36], [4.1, 3.22, 7.6], [-0.74, 3.81, 7.92], [-0.19, 2.3, 7.79], [6.65, 3.7, 8.68], [0.67, 7.05, 8.26], [4.18, 0.7, 8.51], [4.49, 8.1, 8.76], [3.81, 2.23, 8.86], [0.28, 4.7, 8.87], [2.23, 2.37, 9.3], [0.36, 1.0, 9.31], [4.86, 5.55, 9.44], [2.39, 6.4, 9.29], [3.93, 6.91, 9.66], [-0.51, 7.37, 9.98], [4.6, 2.64, 10.25], [6.09, 4.13, 10.83], [1.61, 4.24, 10.55], [0.07, 2.56, 11.05], [3.82, 7.35, 11.23], [-0.73, 6.8, 11.5], [6.55, 6.5, 11.7], [0.09, 5.42, 11.74], [4.89, 0.67, 11.76], [6.56, 2.07, 12.04], [4.52, 4.6, 12.29], [-0.73, 2.07, 12.43], [-0.2, 7.9, 12.58], [-0.2, 0.61, 12.84], [4.91, 6.95, 13.05], [2.12, 4.02, 13.09], [3.86, 2.05, 13.12], [3.69, 3.66, 13.32], [2.76, 8.21, 13.64], [-0.57, 3.07, 13.71], [0.48, 4.92, 14.23], [1.96, 0.74, 14.23], [-2.05, 7.25, 14.74], [4.24, 4.03, 14.81], [2.22, 7.84, 15.13], [2.38, 6.23, 15.33], [0.64, 8.2, 15.36], [6.39, 2.77, 15.4], [-1.68, 4.79, 15.61], [1.28, 3.72, 15.87], [-2.22, 6.27, 16.04], [6.04, 0.36, 16.2], [5.08, 6.29, 16.46], [3.43, 4.86, 16.67], [1.6, 1.25, 16.71], [8.03, 2.23, 16.74], [0.74, 2.61, 16.94], [5.34, 3.25, 17.26], [-1.35, 6.75, 17.33], [3.0, 0.0, 17.85], [7.43, 0.0, 17.85], [3.08, 6.75, 18.36], [0.91, 3.25, 18.43], [5.17, 2.61, 18.75], [3.6, 2.23, 18.95], [6.04, 1.25, 18.98], [-1.0, 4.86, 19.02], [0.64, 6.29, 19.23], [1.55, 0.4, 19.43], [2.2, 6.34, 19.68], [5.68, 3.66, 19.87], [2.7, 4.88, 20.21], [1.93, 2.82, 20.27], [5.3, 8.3, 20.77], [-2.09, 6.23, 20.23], [-2.01, 7.8, 20.59], [-0.35, 3.65, 20.71], [2.31, 7.52, 20.86], [6.63, 1.05, 21.43], [4.87, 4.88, 21.72], [3.86, 3.13, 22.57], [-1.12, 8.02, 21.94], [-0.6, 4.03, 22.29], [-0.12, 2.66, 23.04], [6.71, 4.24, 22.64], [0.83, 7.36, 22.65], [3.07, 1.09, 23.93], [6.58, 0.09, 23.3], [3.55, 2.65, 24.1], [0.38, 5.3, 22.56], [2.14, 3.16, 24.93], [0.81, 1.1, 24.2], [3.67, 5.77, 23.41], [2.25, 7.2, 25.13], [3.66, 7.11, 24.24], [4.78, 2.98, 25.11], [-1.17, 5.92, 25.0], [4.99, 7.24, 25.2], [3.49, 1.98, 43.55], [4.97, 2.84, 43.82], [4.97, 3.85, 42.26], [3.49, 0.73, 42.21], [3.49, 1.77, 40.64], [4.97, 2.84, 40.66], [4.97, 3.85, 39.1], [3.49, 0.74, 39.09], [3.49, 1.76, 37.54], [4.97, 2.84, 37.54], [4.97, 3.85, 35.98], [3.49, 0.75, 35.98], [3.49, 1.76, 34.42], [4.97, 2.84, 34.42], [4.97, 3.85, 32.86], [3.49, 0.75, 32.86], [3.49, 1.77, 31.29], [4.97, 2.84, 31.29], [4.96, 3.85, 29.71], [3.48, 0.76, 29.73], [3.5, 1.78, 28.14], [4.98, 2.85, 28.13], [4.93, 3.85, 26.5], [3.51, 0.61, 26.74], [0.53, 6.16, 43.55], [2.01, 7.02, 43.82], [2.01, 8.03, 42.26], [0.53, 4.91, 42.21], [0.53, 5.95, 40.64], [2.01, 7.02, 40.66], [2.01, 8.03, 39.1], [0.53, 4.92, 39.09], [0.54, 5.94, 37.54], [2.01, 7.02, 37.54], [2.01, 8.03, 35.98], [0.54, 4.93, 35.98], [0.54, 5.94, 34.42], [2.01, 7.02, 34.42], [2.01, 8.03, 32.86], [0.54, 4.93, 32.86], [0.54, 5.94, 31.29], [2.01, 7.02, 31.29], [2.0, 8.03, 29.71], [0.54, 4.93, 29.72], [0.53, 5.94, 28.13], [2.0, 7.02, 28.11], [2.11, 8.13, 26.51], [0.42, 4.87, 26.5], [0.53, 1.98, 43.55], [2.01, 2.84, 43.82], [2.01, 3.85, 42.26], [0.53, 0.73, 42.21], [0.53, 1.77, 40.64], [2.01, 2.84, 40.66], [2.01, 3.85, 39.1], [0.53, 0.74, 39.09], [0.54, 1.76, 37.54], [2.01, 2.84, 37.54], [2.01, 3.85, 35.98], [0.54, 0.75, 35.98], [0.54, 1.76, 34.42], [2.01, 2.84, 34.42], [2.01, 3.85, 32.86], [0.54, 0.75, 32.86], [0.54, 1.76, 31.29], [2.01, 2.85, 31.27], [2.03, 3.86, 29.68], [0.55, 0.74, 29.72], [0.58, 1.75, 28.14], [2.02, 2.88, 28.06], [2.0, 3.95, 26.42], [0.57, 0.78, 26.58], [6.44, 6.16, 43.55], [-0.95, 7.02, 43.82], [-0.94, 8.03, 42.26], [6.44, 4.91, 42.21], [6.45, 5.95, 40.64], [-0.94, 7.02, 40.66], [-0.94, 8.03, 39.1], [6.45, 4.92, 39.09], [6.45, 5.94, 37.54], [-0.94, 7.02, 37.54], [-0.94, 8.03, 35.98], [6.45, 4.93, 35.98], [6.45, 5.94, 34.42], [-0.94, 7.02, 34.42], [-0.94, 8.03, 32.86], [6.45, 4.93, 32.86], [6.44, 5.94, 31.3], [-0.94, 7.01, 31.31], [-0.93, 8.03, 29.76], [6.45, 4.91, 29.75], [6.43, 5.92, 28.19], [-0.96, 6.97, 28.23], [-0.95, 8.02, 26.69], [6.47, 4.84, 26.61], [6.44, 1.98, 43.55], [-0.95, 2.84, 43.82], [-0.94, 3.85, 42.26], [6.44, 0.73, 42.21], [6.45, 1.77, 40.64], [-0.94, 2.84, 40.66], [-0.94, 3.85, 39.1], [6.45, 0.74, 39.09], [6.45, 1.76, 37.54], [-0.94, 2.84, 37.54], [-0.94, 3.85, 35.98], [6.45, 0.75, 35.98], [6.45, 1.76, 34.42], [-0.94, 2.84, 34.42], [-0.94, 3.85, 32.86], [6.45, 0.75, 32.86], [6.44, 1.75, 31.3], [-0.94, 2.82, 31.32], [-0.93, 3.86, 29.8], [6.44, 0.73, 29.75], [6.43, 1.73, 28.17], [7.94, 2.76, 28.31], [-0.97, 3.85, 26.95], [6.51, 0.8, 26.66], [3.49, 6.16, 43.55], [4.97, 7.02, 43.82], [4.97, 8.03, 42.26], [3.49, 4.91, 42.21], [3.49, 5.95, 40.64], [4.97, 7.02, 40.66], [4.97, 8.03, 39.1], [3.49, 4.92, 39.09], [3.49, 5.94, 37.54], [4.97, 7.02, 37.54], [4.97, 8.03, 35.98], [3.49, 4.93, 35.98], [3.49, 5.94, 34.42], [4.97, 7.02, 34.42], [4.97, 8.03, 32.86], [3.49, 4.93, 32.86], [3.49, 5.95, 31.29], [4.97, 7.02, 31.29], [4.97, 8.03, 29.72], [3.49, 4.95, 29.73], [3.5, 5.96, 28.14], [4.99, 7.02, 28.14], [4.98, 8.12, 26.63], [3.49, 4.88, 26.69]], "largest_force_eV_per_A": 0.074}, "notes_on_the_results": {"warnings": ["Bi₄Si₃O₁₂'s bare levels, and so the dipole, are those of its partly filled plane, and may be far from a real surface's. So may the line-up, where the crystals hardly bond.", "The joined cell has next to no gap in r²SCAN, so the offsets depend on how the states there are filled.", "The joined cell has rearranged, moving an atom of Bi in Bi₄Si₃O₁₂ by 2.5 Å, and another search could end elsewhere.", "The crystals have begun to react or mix, and the values include that. These atoms have lost at least half of their shortest bonds to their own crystal, and are bonded to the other: 1 Bi of Bi₄Si₃O₁₂ (from O to C).", "Alone, the slab of Bi₄Si₃O₁₂ has rearranged, moving an atom of O by 1.2 Å. Its bare levels are that slab's, and the work is measured against it.", "The comparison with measurements had no search of the whole zone, and took every spin–orbit shift from r²SCAN, so it doesn't test how the edges of Bi₄Si₃O₁₂ are found here."]}, "run_times": ["structure search with the learned potential PET-MAD and D3 (239 atoms): 895 s on 16 vCPUs (Intel Xeon).", "r²SCAN+rVV10 potentials and edges of a bulk crystal in our DFT code, 2 runs (2 to 38 atoms): 6 to 25 s each on 16 vCPUs (AMD EPYC, Intel Xeon).", "HSE06 band edges of a bulk crystal in our DFT code (38 atoms): 42 s on 60 vCPUs (AMD EPYC).", "HSE06 band edges of a bulk crystal in our DFT code (2 atoms): 8 s on 16 vCPUs (Intel Xeon).", "r²SCAN+rVV10 relaxation of a slab in our DFT code, 3 runs (95 to 239 atoms): 52 to 797 s each on 16 vCPUs (AMD EPYC, Intel Xeon).", "r²SCAN+rVV10 single point of a slab in our DFT code, 3 runs (95 to 239 atoms): 177 to 633 s each on 16 vCPUs (AMD EPYC, Intel Xeon).", "HSE06 band edges of Bi₄Si₃O₁₂, at listed points and over the zone, in our DFT code (38 atoms): 83 s on 16 vCPUs (Intel Xeon).", "HSE06 band edges of Bi₄Si₃O₁₂ over the zone, without and with spin–orbit coupling, each started from r²SCAN, in our DFT code (38 atoms): 3,776 s on 16 vCPUs (Intel Xeon).", "HSE06 band edges of SiC, at listed points and over the zone, in our DFT code (2 atoms): 7 s on 16 vCPUs (Intel Xeon)."]}